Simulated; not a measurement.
{"title": "B dissolved in Al, between its sites and at its vacancies", "series": ["B in elemental metals, at vacancies", "B in elemental metals, between the sites", "Light impurities in Al, at vacancies", "Light impurities in Al, between the sites"], "method": "Plane-wave PAW DFT in VASP 6.6.1, in a neutral periodic cell of the ideal crystal, of fixed size, with no spin–orbit coupling. The supercells have no spin, though PBEsol tested the guest's main structures for a moment. The learned potentials PET-MAD-S 1.6 and PET-OMat-S 1.0 proposed structures and shaped the optimiser's steps, and give none of the values. r²SCAN relaxed them with quicker settings: a coarse 2×2×2 k-mesh, a smearing of 0.2 eV, a cutoff of 400 eV, and softer PAW datasets, some with fewer semicore shells. Those also gave the guest's force constants, by central differences with the host held still. Its final energies are single points at 500 eV, with the recommended or harder datasets, on a 5×5×5 mesh in the coarse mesh's density (Harris's energy), extrapolated from a smearing of 0.1 eV to none. For those each structure was given any symmetry that it had within 0.1 Å, and stretched to those datasets' lattice, which was relaxed at 800 eV. r²SCAN+rVV10, PBEsol and RPBE gave single points at those structures on the coarse mesh, stretched to each one's own lattice (for r²SCAN+rVV10 only to first order, by the pressure), and take r²SCAN's correction for the mesh and its force constants. Each relaxed its own gases and elements.", "search": "Each potential relaxed the guest from starts all over the crystal and within 2.8 Å of each vacancy, and shook the lowest forms. r²SCAN screened the unlike low ones by single points, and relaxed the likeliest. A lower form can be missed, and the guest meets no other defect or guest. Twenty random cases were searched again, harder and from another seed but with the same potentials. They gave no lower interstitial, and one trap that was 0.04 eV lower. ", "definitions": "A solution energy is that of putting one guest atom in the crystal, in the lowest form found, and is positive where that costs energy. It's static unless it has the zero-point energies, of the guest and the gas alone. At a vacancy the guest may take the empty site or lie beside it, and the removed atom joins the host. A binding energy is that gained when an interstitial guest meets a vacancy that is already there. A solubility is the guests per host atom in equilibrium with 1 bar of each named gas, for an ideal gas and guests that don't meet. Above about −2 it only says how far the guest's activity must fall for the solution to be dilute, and any compound that the guest forms with the host would cap it. Values at a temperature count the guest's own harmonic vibrations and its equivalent places, but not the host's vibrations, expansion, melting or changes of phase, which can be worth a decade or two. A relaxation volume is the defect's swelling of the crystal at a fixed shape: the rise in the cell's pressure times its volume, over the bulk modulus for an even scaling of the perfect crystal. A free crystal's can differ much where the crystal is anisotropic or its atoms shift under pressure, and a small one even in sign. The strain energy is roughly what the even swelling would release, and hasn't been taken off.", "known_errors": "The main method was set against measurements of B, C, N or O in metals, few of which are the metals of chips: 4 heats of solution were off by 35% on average (0.32 eV, at worst 0.76, and 1 too high), and their changes between hosts by 29%, with the right sign in 3 of the 3 large ones; 3 heats of solution under −2 eV were off by 3% on average (0.18 eV, at worst 0.25, and 2 too high), and their changes between hosts by 15%, with the right sign in 2 of the 2 large ones; 3 solubilities were off by 1.6 decades on average (at worst 1.6, and 1 too high). That missed our marks for the heats of solution. Any other quantity here is unchecked. In tests, a still finer mesh moved solution and binding energies by up to 0.07 eV (6%) in eight cases, harder datasets at 600 eV by up to 0.04 eV (1%) in six, and a self-consistent density moved five solution energies by up to 0.03 eV (1%). Seventeen metals' vacancies were within 3% of a second program's. The fine mesh's own correction can be 0.6 eV (20 to 60%), so the other methods, which borrow it, aren't wholly independent. The cell's size wasn't tested. Relaxation volumes come from the coarse mesh, and were up to 12% off for five interstitials, and probably about 20% for copper's vacancy, though one doubtful test gave 50%.", "host": {"name": "Al", "structure": "face-centred cubic", "space_group": "Fm-3m (225)", "r²SCAN lattice constants, Å": [3.986, 3.986, 3.986], "r²SCAN bulk modulus, under a uniform stretch with no relaxation, GPa": 94, "supercell": "108 sites, about 12 Å or more from their images"}, "forms": {"as an interstitial": {"solution energy, eV": {"from α-rhombohedral B": {"static": {"r²SCAN": 1.53, "r²SCAN+rVV10": 1.54, "PBEsol": 1.51, "RPBE": 1.47}}, "from B₂H₆, leaving H₂": {"static": {"r²SCAN": 1.66, "r²SCAN+rVV10": 1.57, "PBEsol": 1.56, "RPBE": 1.61}, "with zero-point energies": {"r²SCAN": 1.32, "r²SCAN+rVV10": 1.24, "PBEsol": 1.24, "RPBE": 1.29}}}, "agreement": "r²SCAN, r²SCAN+rVV10, PBEsol and RPBE put the static solution energy from α-rhombohedral B from 1.47 to 1.54 eV, a spread of 5% of r²SCAN's value.", "log₁₀ of the solubility in this form": {"under B₂H₆ and H₂": {"100 °C": {"r²SCAN": -14.5, "r²SCAN+rVV10": -13.3, "PBEsol": -13.3, "RPBE": -14.0}, "400 °C": {"r²SCAN": -5.7, "r²SCAN+rVV10": -5.1, "PBEsol": -5.1, "RPBE": -5.5}, "800 °C": {"r²SCAN": -1.5, "r²SCAN+rVV10": -1.1, "PBEsol": -1.2, "RPBE": -1.4}}}, "r²SCAN's lowest form": {"form": "The guest lies 1.99 Å from the nearest site, which is one of Al.", "guest's nearest atoms' distances, Å": {"Al": [2.12, 2.12, 2.12, 2.12, 2.12, 2.12]}, "guest's Bader charge, e": -3.57, "guest's Bader volume, Å³": 22.1, "quanta of the guest's vibrations, meV": [70, 70, 70], "relaxation volume, Å³": 7.6, "strain energy of the fixed cell, eV": 0.01, "atoms around the guest (x y z from it, Å)": "Al 0.00 -2.12 0.00; Al -2.12 0.00 0.00; Al 0.00 0.00 -2.12; Al 0.00 0.00 2.12; Al 2.12 0.00 0.00; Al 0.00 2.12 0.00; Al -2.02 -2.02 -2.02; Al -2.02 -2.02 2.02"}}, "at a vacancy": {"lone vacancy's formation energy, eV": {"r²SCAN": 0.78, "r²SCAN+rVV10": 0.83, "PBEsol": 0.73, "RPBE": 0.58}, "solution energy, with the making of the vacancy, eV": {"from α-rhombohedral B": {"static": {"r²SCAN": 2.12, "r²SCAN+rVV10": 2.17, "PBEsol": 2.15, "RPBE": 1.96}}, "from B₂H₆, leaving H₂": {"static": {"r²SCAN": 2.25, "r²SCAN+rVV10": 2.2, "PBEsol": 2.2, "RPBE": 2.1}, "with zero-point energies": {"r²SCAN": 1.9, "r²SCAN+rVV10": 1.86, "PBEsol": 1.86, "RPBE": 1.76}}}, "binding energy, eV": {"static": {"r²SCAN": 0.19, "r²SCAN+rVV10": 0.2, "PBEsol": 0.09, "RPBE": 0.09}, "with zero-point energies": {"r²SCAN": 0.2, "r²SCAN+rVV10": 0.21, "PBEsol": 0.1, "RPBE": 0.1}}, "agreement": "r²SCAN, r²SCAN+rVV10, PBEsol and RPBE put the static binding energy from 0.09 to 0.20 eV, a spread of 58% of r²SCAN's value.", "log₁₀ of the vacancies per host atom that would trap half of the guests": {"100 °C": {"r²SCAN": -3.6, "r²SCAN+rVV10": -3.7, "PBEsol": -2.3, "RPBE": -2.3}, "400 °C": {"r²SCAN": -2.5, "r²SCAN+rVV10": -2.5, "PBEsol": -1.7, "RPBE": -1.7}, "800 °C": {"r²SCAN": -1.9, "r²SCAN+rVV10": -2.0, "PBEsol": -1.4, "RPBE": -1.4}}, "log₁₀ of the solubility in this form, with vacancies in equilibrium": {"under B₂H₆ and H₂": {"100 °C": {"r²SCAN": -21.5, "r²SCAN+rVV10": -20.8, "PBEsol": -20.9, "RPBE": -19.6}, "400 °C": {"r²SCAN": -9.1, "r²SCAN+rVV10": -8.8, "PBEsol": -8.9, "RPBE": -8.1}, "800 °C": {"r²SCAN": -3.3, "r²SCAN+rVV10": -3.1, "PBEsol": -3.2, "RPBE": -2.7}}}, "in r²SCAN": {"form": "The guest lies 1.8 Å from the nearest site, which is one of Al. Site with no atom of its own within 0.7 Å: Al (1.8 Å from the guest).", "guest's nearest atoms' distances, Å": {"Al": [2.1, 2.1, 2.1, 2.1, 2.23]}, "guest's Bader charge, e": -3.13, "guest's Bader volume, Å³": 23.4, "quanta of the guest's vibrations, meV": [36, 75, 75], "relaxation volume, Å³": 2.6, "strain energy of the fixed cell, eV": 0.0, "atoms around the guest (x y z from it, Å)": "Al 0.00 0.19 2.09; Al 0.00 0.19 -2.09; Al 2.09 0.19 0.00; Al -2.09 0.19 0.00; Al 0.00 2.23 0.00; Al 2.00 -1.83 2.00; Al 2.00 -1.83 -2.00; Al -2.00 -1.83 2.00; Al -2.00 -1.83 -2.00"}}}, "run_times": ["a perfect crystal, relaxed in r²SCAN in VASP, 4 runs (1 to 12 atoms): 31 to 417 s each on 32 vCPUs (AMD EPYC, Intel Xeon).", "a perfect crystal, relaxed in PBEsol in VASP, 3 runs (1 to 12 atoms): 27 to 209 s each on 32 vCPUs (AMD EPYC, Intel Xeon).", "a perfect crystal, relaxed in RPBE in VASP, 3 runs (1 to 12 atoms): 27 to 324 s each on 32 vCPUs (AMD EPYC).", "a perfect crystal, relaxed in r²SCAN+rVV10 in VASP, 3 runs (1 to 12 atoms): 52 to 400 s each on 32 vCPUs (AMD EPYC, Intel Xeon).", "a reference gas, relaxed in r²SCAN in VASP, with its vibrations, 2 runs (2 to 8 atoms): 197 to 926 s each on 16 vCPUs (AMD EPYC).", "a reference gas, relaxed in PBEsol in VASP, with its vibrations, 2 runs (2 to 8 atoms): 195 to 347 s each on 16 vCPUs (AMD EPYC).", "a reference gas, relaxed in RPBE in VASP, with its vibrations, 2 runs (2 to 8 atoms): 90 to 338 s each on 16 vCPUs (AMD EPYC).", "a reference gas, relaxed in r²SCAN+rVV10 in VASP, with its vibrations, 2 runs (2 to 8 atoms): 550 to 2,376 s each on 16 vCPUs (AMD EPYC).", "single points in r²SCAN and r²SCAN+rVV10 in VASP, with Bader charges by critic2, and r²SCAN's levels on the fine mesh, 5 runs (107 to 109 atoms): 731 to 1,293 s each on 32 vCPUs (AMD EPYC, Intel Xeon).", "a PBEsol single point in VASP, on the coarse mesh, 5 runs (107 to 109 atoms): 194 to 305 s each on 16 vCPUs (AMD EPYC).", "a RPBE single point in VASP, on the coarse mesh, 5 runs (107 to 109 atoms): 182 to 296 s each on 16 vCPUs (AMD EPYC, Intel Xeon).", "a search for forms and paths with the learned potential PET-MAD-S 1.6, which only proposes structures (109 atoms): 453 s on 8 vCPUs (AMD EPYC).", "a search for forms and paths with the learned potential PET-OMat-S 1.0, which only proposes structures (109 atoms): 307 s on 8 vCPUs (AMD EPYC).", "the choice of the next runs, with any further paths from the learned potential PET-MAD-S 1.6, 3 runs: 2 s each on 4 vCPUs (Intel Xeon).", "a r²SCAN single point in VASP, to screen a proposed structure, 6 runs (108 to 109 atoms): 166 to 297 s each on 16 vCPUs (AMD EPYC, Intel Xeon).", "a r²SCAN relaxation in VASP, with the guest's force constants, 4 runs (108 to 109 atoms): 602 to 1,484 s each on 32 vCPUs (AMD EPYC).", "a r²SCAN search for a saddle in VASP, with the guest's force constants and a descent to its ends (109 atoms): 1,027 s on 32 vCPUs (AMD EPYC).", "PBEsol single points in VASP, with and without spin, 3 runs (108 to 109 atoms): 404 to 444 s each on 16 vCPUs (AMD EPYC, Intel Xeon).", "a search for single sites' forms with the learned potential PET-MAD-S 1.6, which only proposes structures (107 atoms): 239 s on 4 vCPUs (AMD EPYC).", "a search for single sites' forms with the learned potential PET-OMat-S 1.0, which only proposes structures (107 atoms): 134 s on 4 vCPUs (AMD EPYC).", "a r²SCAN relaxation in VASP (107 atoms): 497 s on 32 vCPUs (Intel Xeon).", "a search for the guest's forms at a vacancy with the learned potential PET-MAD-S 1.6, which only proposes structures (108 atoms): 367 s on 8 vCPUs (AMD EPYC).", "a search for the guest's forms at a vacancy with the learned potential PET-OMat-S 1.0, which only proposes structures (108 atoms): 163 s on 8 vCPUs (AMD EPYC)."]}